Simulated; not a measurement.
{"subject": "a clean grain boundary", "material": "WSi2 (C11b)", "boundary": "(213) twin boundary", "method": "Plane-wave PAW DFT in our DFT code, at 0 K, without vibrations or spin–orbit coupling. The cell is a periodic bicrystal of 54 atoms, with two equivalent boundaries about 11 Å apart. r²SCAN relaxed its atoms (to 0.01 eV/Å, from a shaken start in place of the program's test for saddles) and its third vector, with the other two held at r²SCAN's bulk lattice. The boundary's energy is the bicrystal's excess over the perfect crystal, on the same k-points in the plane. The work of separation is the energy to part one boundary into two faces in the same repeat, so it has no plastic work and no larger reconstruction. The faces are as the cut leaves them, and may keep part of the boundary. r²SCAN relaxed the faces on a coarser mesh, and their energy is on the bicrystal's. The values in PBEsol and RPBE are single points on r²SCAN's structures, scaled evenly to each method's own bulk volume. The bicrystal's mesh has 102 k-points, a Gaussian smearing of 0.15 eV is extrapolated to none, and the smooth cutoff's middle is 450 eV in r²SCAN, 450 eV in PBEsol and 450 eV in RPBE. The search for lower electronic states was on for these energies.", "search": "Potentials only proposed the structures. 687 trials, many with annealing, varied the grains' slide and the boundary's number of atoms, in repeats of up to 2 coincidence cells, at the crystal's own composition. Most ran on the learned potential NEP89, and the learned potential PET-MAD ranked the best. The first two searches, which were independent, ended on the same energy. No other form came close on the potential, and r²SCAN relaxed this one. The cut is the weakest that the potential found among 48 flat and wavy ones, with the two weakest compared in r²SCAN.", "lab_check": "Our energies of conducting compounds' boundaries have no lab check, as we found no usable measurement.", "our_tests": "These are of samples from all our crystals. Of 62 boundaries searched again, about three times as long and from other seeds, 4 fell by 3 to 5% in energy and no other by over 1%. In 30, grains 1.7 times as thick changed the energy by 1.3% on average (at most 6.5%), and the excess volume by 0.03 Å (10% of its mean). Relaxing 13 again, with no symmetry and the program's own tolerances and test for saddles, left 12 within 0.5%, while one grain of the other transformed. On six, VASP's r²SCAN was within 3% of our DFT code's in the work of separation, and in the energy within 4%, or 0.003 J/m² for a twin of 0.02.", "doubts": ["Its work of separation is an upper bound, as a larger repeat or a further search may find a weaker cut."], "geometry": {"relation": "The upper grain is the lower one turned by 180° about the boundary's normal.", "disorientation_deg": 68, "lower_grain's_directions": {"x": "[1-20]", "y": "[63-5]"}, "r²SCAN_lattice_constants_A": [3.212, 3.212, 7.804], "in_series": ["twins by 180° about the boundary's normal"]}, "boundary_energy_J_m2": {"r²SCAN": 1.107, "PBEsol": 1.009, "RPBE": 0.941}, "work_of_separation_J_m2": {"r²SCAN": 4.24, "PBEsol": 4.62, "RPBE": 3.68}, "agreement": "The methods agree on the sign of the boundary's energy, and span 15% of r²SCAN's value. The methods agree on the sign of the work of separation, and span 22% of r²SCAN's value.", "r²SCAN_form": {"about": "A bond joins unlike atoms within 3.27 Å, so any between like atoms go uncounted. An atom is disturbed if its nearest shells, of twelve or more atoms, lie, as a root mean square, over a tenth of the shortest bond from their places in either grain. A hole's radius is the distance from its middle to the nearest nucleus. Counts are for one boundary.", "excess_volume_A3_per_A2": 0.09, "repeat_in_coincidence_cells": 1, "repeat's_area_A2": 32.0, "the_boundary's_plane_is": "a mirror", "disturbed_atoms_per_nm2": 28.1, "net_bonds_missing_per_nm2": 6.2, "bonds_cut_in_separation_per_nm2": 25.0, "shortest_distances_A": {"bicrystal": {"Si–Si": 2.54, "Si–W": 2.53, "W–W": 2.81}, "bulk": {"Si–Si": 2.58, "Si–W": 2.61, "W–W": 3.21}}, "roomiest_hole's_radius_A": {"bicrystal": 1.92, "bulk": 1.74}}, "r²SCAN_sites": {"about": "The 6 most disturbed of the boundary's unlike sites, and then the bulk's.", "columns": ["element", "height_over_the_boundary_A", "in_each_repeat", "bonds", "shortest_bond_A", "mean_bond_A", "voronoi_volume_A3", "bader_charge_e"], "rows": [["Si", 0.0, 1, 5, 2.64, 2.65, 13.8, -0.16], ["Si", 0.0, 1, 5, 2.56, 2.66, 14.0, -0.12], ["W", 0.0, 1, 10, 2.56, 2.64, 13.9, 0.17], ["W", 1.4, 2, 9, 2.53, 2.61, 13.7, 0.14], ["Si", 1.27, 2, 4, 2.59, 2.63, 13.6, -0.06], ["Si", 1.3, 2, 5, 2.6, 2.62, 13.6, -0.08], ["W", "bulk", null, 10, 2.61, 2.61, 13.4, 0.1], ["Si", "bulk", null, 5, 2.61, 2.61, 13.4, -0.05]]}, "r²SCAN_structure": {"about": "The relaxed bicrystal, in Cartesian Å. One boundary lies at z = 11.40, and the other at about 0.", "cell": [[7.181, 0.0, 0.0], [-0.718, 4.457, 0.0], [0.0, 0.0, 22.806]], "atoms": ["Si 3.99 0.61 0.00", "Si 6.14 2.16 0.00", "W 1.07 3.63 0.00", "Si 3.27 2.78 1.27", "Si 1.08 1.33 1.30", "W 5.40 4.31 1.40", "W 3.24 0.51 2.53", "Si 0.37 3.49 2.55", "Si 5.40 2.01 2.56", "Si 2.52 2.67 3.81", "Si 4.66 4.18 3.82", "W 0.37 1.20 3.83", "Si 2.52 0.40 5.06", "Si -0.36 3.36 5.08", "W 4.66 1.88 5.09", "W 1.80 2.58 6.31", "Si 6.82 1.09 6.32", "Si 3.95 4.05 6.34", "W 6.09 3.26 7.58", "Si 1.80 0.28 7.58", "Si 3.94 1.79 7.60", "Si 1.07 2.45 8.84", "Si 6.10 0.97 8.86", "W 3.23 3.94 8.87", "W 1.07 0.15 10.00", "Si 5.39 3.13 10.11", "Si 3.19 1.68 10.13", "Si 2.47 3.84 11.40", "Si 0.32 2.29 11.40", "W 5.40 0.83 11.40", "Si 3.19 1.68 12.67", "Si 5.39 3.13 12.70", "W 1.07 0.15 12.81", "W 3.23 3.94 13.93", "Si 6.10 0.97 13.95", "Si 1.07 2.45 13.96", "Si 3.94 1.79 15.21", "Si 1.80 0.28 15.23", "W 6.09 3.26 15.23", "Si 3.95 4.05 16.46", "Si 6.82 1.09 16.48", "W 1.80 2.58 16.49", "W 4.66 1.88 17.72", "Si -0.36 3.36 17.73", "Si 2.52 0.40 17.75", "W 0.37 1.20 18.98", "Si 4.66 4.18 18.98", "Si 2.52 2.67 19.00", "Si 5.40 2.01 20.24", "Si 0.37 3.49 20.26", "W 3.24 0.51 20.28", "W 5.40 4.31 21.40", "Si 1.08 1.33 21.51", "Si 3.27 2.78 21.54"]}, "run_times": ["search for the boundary's low forms, on the learned potential NEP89 (in LAMMPS) and the learned potential PET-MAD, 2 runs: 372 to 418 s each on 16 vCPUs (AMD EPYC).", "r²SCAN relaxation of the bulk, in our DFT code (3 atoms): 136 s on 16 vCPUs (AMD EPYC).", "r²SCAN relaxation of one form of the boundary, with single points of it and of the perfect crystal, in our DFT code (54 atoms): 78 s on 16 vCPUs (AMD EPYC).", "r²SCAN single points of the bicrystal and the perfect crystal, in our DFT code (54 atoms): 140 s on 16 vCPUs (AMD EPYC).", "search for the weakest cut, on the learned potential PET-MAD (54 atoms): 50 s on 16 vCPUs (AMD EPYC).", "r²SCAN relaxation and single point of the cleaved cell, in our DFT code, 2 runs (54 atoms): 241 to 277 s each on 16 vCPUs (AMD EPYC).", "PBEsol relaxation of the bulk, in our DFT code (3 atoms): 106 s on 16 vCPUs (AMD EPYC).", "PBEsol single points of the bicrystal and the perfect crystal, in our DFT code (54 atoms): 98 s on 16 vCPUs (AMD EPYC).", "PBEsol single point of the cleaved cell, in our DFT code (54 atoms): 116 s on 16 vCPUs (AMD EPYC).", "RPBE relaxation of the bulk, in our DFT code (3 atoms): 105 s on 16 vCPUs (AMD EPYC).", "RPBE single points of the bicrystal and the perfect crystal, in our DFT code (54 atoms): 76 s on 16 vCPUs (AMD EPYC).", "RPBE single point of the cleaved cell, in our DFT code (54 atoms): 116 s on 16 vCPUs (AMD EPYC)."]}